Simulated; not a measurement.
{"material": "R-3m Pt₂Te₃(0001) on P-3m1 Pr₂O₂Se(0001)", "family": "metals on semiconductors and insulators", "design": {"substrate": "Pr2O2Se", "film": "Pt2Te3", "fit": 1}, "method": "One abrupt interface between two stoichiometric slabs in vacuum, at 0 K, with the film strained to the substrate. Indices are on the axes of each space group's standard setting. Each crystal was relaxed beforehand in r²SCAN+rVV10 in VASP. The learned potential PET-MAD ranked its faces and endings, and with D3 chose the arrangement, and but for magnetic metals and some other magnets set the film's thinning and inner displacements and each slab's far face, which DFT holds as they are. r²SCAN+rVV10 in our DFT code (PAW, 480 eV, dipole correction) relaxed up to 6 Å on each side of the interface, and the same atoms of each slab alone, for up to three pairs of endings. The values are those of the pair with the highest work of separation less the cost of its two cuts, which is the potential's less what the bare slabs gain in DFT. Band edges are those of the unstrained bulk crystals in HSE06, plus any spin–orbit shift from r²SCAN in VASP, lined up by the atoms' potentials in each slab's middle, and followed to the interface along any field there.", "check_against_measurements": {"summary": "The barriers were compared with published measurements on 249 pairs, whatever face was measured and with a pair's two barriers related by its measured gap, and were 0.45 eV off for electrons and 0.53 for holes (root mean square), with the largest misses on wide gaps. Their differences between two substrates under one metal beat predicting none, though for electrons only narrowly without the gaps of over 5 eV, but those between two metals on one substrate didn't: they were 0.44 eV off against 0.38, though 70% of those measured at 0.2 eV or more had the right sign. The works were compared with those of 62 pairs, mostly from liquid drops on ceramics or glass and then raised by 28% (the median by which the solid metals' calculated surface energies exceed their liquids' measured surface tensions), and were 0.76 J/m² too high on average, most of all on nitrides, SiC and diamond, and their differences were worse than predicting none (1.04 against 0.54 J/m²). The dipole is unchecked. Where two metals' barriers were calculated to differ by 0.65 eV or more, the measured difference was typically a third of that, so a ranking of metals is the calculation's, and may not hold in real contacts. The 25 electron barriers that were calculated at 0.6 eV or less, with 1.5 eV or more for holes, were 0.5 eV too low on average. About a fifth of the library was added after this comparison: most of its magnets, ordered alloys and semimetals, every crystal of over 24 atoms, and those with Pr, Nd or a noble gas. Eleven electron barriers with those metals, seven of them Cr's, were then 0.77 eV off, or 0.43 without Cr on BN, which was 2.2 eV too low. Three more were stopped unfinished.", "properties": {"electron barrier": {"bar": "missed, with an error in a change of substrate of 0.63 eV, against a bar of 0.40 and 1.31 for predicting no change", "least_change_taken_as_resolved": "0.65 eV"}, "hole barrier": {"bar": "missed, with an error in a change of substrate of 0.80 eV, against a bar of 0.40 and 1.71 for predicting no change", "least_change_taken_as_resolved": "0.8 eV"}}, "failed": {"a barrier's change between two metals on one substrate": "an error of 0.44 eV, against a bar of 0.40 and 0.38 for predicting no change", "work of separation": "an error in a change of 1.04 J/m², against a bar of 0.45 and 0.54 for predicting no change"}}, "known_limit": "Against measurements of liquid metals on crystals with a gap, this method's works of separation did worse than predicting no change. They are those of ideal, clean faces, and can be many times the measured ones, above all on diamond, SiC and nitrides.", "warnings": ["The 4f electrons of Pr are held in the core, as for a trivalent atom, by pslibrary's PAW files with an added f projector that was set by agreement with VASP.", "In real Pr₂O₂Se, 4f levels can lie inside this gap, which may then be narrower, and neither code has them.", "Nothing tests how far the two crystals would react in time, or whether this interface could be grown. Other faces, endings or oxygen contents can give very different values."], "substrate": {"formula": "Pr2O2Se", "space_group": "P-3m1", "lattice_lengths_A": [4.028, 4.028, 7.082], "face": "(0001)", "cells_in_the_ending": 1, "outer_planes_before_relaxing": "O, Pr at 0.6 Å, Se at 2.7 Å", "on_the_relaxed_bare_face": "each element's outermost atom lies at a depth of 0.0 Å for O, 0.6 Å for Pr and 2.6 Å for Se", "hse06_gap_eV": 3.0, "r2scan_rvv10_gap_without_spin_orbit_coupling_eV": 2.47, "spin_orbit_coupling_included": true, "bare_ionisation_energy_eV": 4.85, "bare_electron_affinity_eV": 1.85}, "film": {"formula": "Pt2Te3", "space_group": "R-3m", "lattice_lengths_A": [4.014, 4.014, 51.778], "face": "(0001)", "cells_in_the_ending": 1, "outer_planes_before_relaxing": "Te, Pt at 1.4 Å, Te at 2.7 Å", "on_the_relaxed_bare_face": "each element's outermost atom lies at a depth of 0.0 Å for Te and 1.4 Å for Pt", "note": "The lattice lengths are the unstrained crystal's, and the bare levels the strained film's.", "bare_work_function_eV": 4.69}, "fit": "1 cell of Pt₂Te₃(0001) on 1 of Pr₂O₂Se(0001), with [2-1-10] along [11-20], in 14.1 Å² and 25 atoms; the film is strained by +0.4% and +0.4% in the plane and −0.3% along its normal", "values": {"electron_barrier_eV": 2.45, "hole_barrier_eV": 0.55, "work_of_separation_J_per_m2": 0.51, "shortest_distance_across_A": 3.36, "interface_dipole_eV": 0.39}, "standard_errors": {}, "definitions": {"electron_barrier_eV": "The substrate's conduction edge less the Fermi level.", "hole_barrier_eV": "The Fermi level less the substrate's valence edge.", "work_of_separation_J_per_m2": "The energy to part the interface into two relaxed slabs, with the film still strained.", "shortest_distance_across_A": "The shortest distance between an atom of the substrate and one of the film.", "interface_dipole_eV": "How far joining raises the film's levels against the substrate's, from where a common vacuum level puts them."}, "search": ["the learned potential PET-MAD, with D3's dispersion, relaxed 32 placings, and has a work of separation of 0.72 J/m² for this one", "Pr₂O₂Se ends, before relaxing and in one cell of its face, in O, Pr at 0.6 Å, Se at 2.7 Å", "Pt₂Te₃ ends, before relaxing and in one cell of its face, in Te, Pt at 1.4 Å, Te at 2.7 Å", "the potential has no spin, and was given La in place of Pr"], "other_endings": [], "bonding": "shortest distance across 3.36 Å (Te–O, the film's atom first); contacts within 1.17 times their covalent radii and 0.7 Å of both atoms' shortest: Te–Pr 21.3 per nm² at 3.78 Å", "structure": {"cell_A": [[4.028, 0.0, 0.0], [-2.014, 3.489, 0.0], [0.0, 0.0, 50.4]], "symbols": "O Pr Se Pr O O Pr Se Pr O O Pr Se Pr O Te Pt Te Te Pt Pt Te Te Pt Te", "substrate_atoms": 15, "positions_from_the_learned_potential_A": [[-0.0, 2.32, 6.92], [2.01, 1.16, 7.48], [-0.0, 0.0, 9.57], [-0.0, 2.33, 11.66], [2.01, 1.16, 12.28], [-0.0, 2.33, 14.05], [2.01, 1.16, 14.67], [0.0, 0.0, 16.71], [-0.0, 2.33, 18.74], [2.01, 1.16, 19.36], [-0.0, 2.33, 21.14], [2.01, 1.17, 21.79], [4.03, 0.0, 23.84], [-0.0, 2.33, 25.97], [2.01, 1.16, 26.42], [2.02, 3.48, 43.48], [2.02, 1.16, 42.1], [0.0, 2.32, 40.73], [0.0, 0.0, 38.04], [2.02, 1.17, 36.84], [0.0, 2.33, 35.38], [0.0, 0.0, 34.18], [2.01, 1.17, 31.52], [-0.01, 2.33, 30.14], [4.02, 0.0, 28.8]], "relaxed_positions_A": [[-0.0, 2.32, 6.92], [2.01, 1.16, 7.48], [-0.0, 0.0, 9.57], [0.0, 2.33, 11.66], [2.01, 1.16, 12.28], [0.0, 2.33, 14.05], [2.01, 1.16, 14.67], [0.0, 0.0, 16.71], [0.0, 2.33, 18.74], [2.01, 1.16, 19.36], [0.0, 2.33, 21.14], [2.01, 1.16, 21.75], [4.03, 0.0, 23.79], [-0.0, 2.33, 25.84], [2.01, 1.16, 26.38], [2.02, 3.47, 43.48], [2.02, 1.14, 42.09], [0.01, 2.31, 40.72], [0.01, -0.01, 38.03], [2.03, 1.16, 36.84], [0.01, 2.32, 35.37], [0.01, -0.01, 34.18], [2.01, 1.17, 31.54], [-0.01, 2.33, 30.17], [4.02, 0.0, 28.81]], "largest_force_eV_per_A": 0.011}, "run_times": ["structure search with the learned potential PET-MAD and D3 (25 atoms): 43 s on 16 vCPUs (AMD EPYC).", "r²SCAN+rVV10 potentials and edges of a bulk crystal in our DFT code (5 atoms): 7 s on 16 vCPUs (AMD EPYC).", "HSE06 band edges of a bulk crystal in our DFT code (5 atoms): 22 s on 16 vCPUs (AMD EPYC).", "r²SCAN+rVV10 relaxation of a slab in our DFT code, 3 runs (10 to 25 atoms): 20 to 130 s each on 16 vCPUs (AMD EPYC, Intel Xeon).", "r²SCAN+rVV10 single point of a slab in our DFT code, 3 runs (10 to 25 atoms): 21 to 77 s each on 16 vCPUs (Intel Xeon)."]}